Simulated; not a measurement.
{"material": "amorphous Ge₃₀Si₁₅Se₄₉.₅S₅.₅", "family": "chalcogenide glasses", "design": {"Ge": 30, "As": 0, "Sb": 0, "Si": 15, "Ga": 0, "chalcogens": {"Se": 90, "S": 10}}, "nominal_atomic_percent": {"Ge": 30, "Si": 15, "Se": 49.5, "S": 5.5}, "method": "One small cell of this glass, which a learned potential quenched from the melt. r²SCAN-D3 in the DFT code relaxed the atoms without spin, in a cell whose volume the potential had set, and HSE06 was run on the result. A gap lies between a cell's highest filled and lowest empty levels at Γ. The gap without tail states leaves about four orbitals per hundred atoms out of each band. The formation energy is from the elements' crystals, with no correction. The quench is many orders of magnitude faster than any real melt's, and the glass has no hydrogen or pores, so a deposited film may be denser or lighter. This composition may crystallise or unmix when it is really melted. In tests r²SCAN-D3 lowered the potential's resting cells by 20 to 75 meV/atom, so the potential's structures are approximate.", "check_against_measurements": "None of these values has been checked against measurements.", "atoms_in_the_cell": {"Ge": 24, "S": 4, "Se": 39, "Si": 12}, "shows_crystalline_order": false, "formation_energy_ev_per_atom": -0.22, "r2scan_gap_ev": 0.886, "r2scan_gap_without_tail_states_ev": 1.743, "hse06_gap_ev": 1.254, "hse06_gap_without_tail_states_ev": 2.164, "relaxation": {"converged": true, "steps": 21, "energy_change_ev": -3.53, "largest_force_left_ev_per_angstrom": 0.053}, "structure_from_the_learned_potential": {"cubic_cell_side_angstrom": 13.105, "positions_angstrom": {"Ge": [[5.498, 3.78, 0.865], [1.83, 5.993, 7.623], [9.613, 3.117, 5.751], [4.807, 2.804, 7.683], [11.664, 0.728, 4.553], [6.88, 6.909, 2.88], [4.136, 7.745, 0.69], [7.164, 3.162, 4.669], [5.816, 2.563, 11.734], [4.766, 8.272, 3.08], [4.667, 9.187, 11.793], [0.992, 10.335, 4.363], [7.231, 8.524, 8.222], [4.698, 11.653, 6.556], [10.118, 5.444, 4.453], [3.122, 3.736, 1.469], [10.662, 6.825, 1.469], [11.026, 11.948, 2.943], [11.861, 6.497, 12.242], [3.713, 9.601, 7.696], [7.171, 4.48, 2.572], [8.007, 12.73, 4.063], [10.756, 9.106, 10.443], [12.074, 6.956, 3.654]], "S": [[2.346, 3.453, 12.434], [0.027, 1.89, 1.826], [10.917, 0.994, 12.628], [4.294, 0.998, 10.945]], "Se": [[12.478, 6.337, 7.544], [6.695, 8.082, 10.756], [1.784, 7.204, 0.801], [6.132, 1.095, 3.992], [0.956, 0.122, 11.542], [9.982, 6.914, 10.746], [12.447, 3.435, 10.216], [3.3, 0.302, 1.25], [5.897, 11.152, 12.379], [5.817, 4.446, 6.115], [8.959, 12.497, 1.91], [5.001, 7.661, 7.457], [1.64, 8.871, 6.464], [12.86, 8.958, 11.761], [8.246, 7.167, 4.987], [3.257, 11.559, 4.348], [10.802, 9.903, 4.312], [9.466, 10.758, 11.586], [12.698, 11.386, 1.326], [3.568, 6.408, 4.095], [2.901, 9.992, 10.062], [11.277, 9.847, 8.22], [9.259, 3.869, 8.254], [0.285, 4.888, 3.417], [12.133, 2.933, 6.418], [11.059, 0.403, 9.049], [2.185, 2.061, 4.721], [9.608, 4.612, 2.095], [7.99, 1.647, 11.242], [7.048, 10.992, 8.717], [9.54, 0.286, 5.839], [3.02, 13.098, 7.656], [7.109, 10.519, 4.516], [2.073, 6.298, 10.106], [5.507, 5.961, 12.955], [13.083, 12.209, 5.924], [5.865, 4.124, 9.769], [6.706, 1.176, 7.781], [8.552, 8.35, 1.595]], "Si": [[13.072, 8.455, 8.056], [2.084, 13.073, 5.607], [12.734, 0.332, 0.395], [7.551, 2.622, 9.258], [7.352, 10.301, 10.862], [8.763, 9.125, 3.793], [2.808, 1.39, 12.354], [2.176, 5.706, 2.449], [11.234, 2.594, 8.472], [1.199, 8.374, 10.025], [2.099, 1.831, 2.439], [12.087, 1.288, 10.88]]}}, "structure_relaxed_by_dft": {"cubic_cell_side_angstrom": 13.105, "positions_angstrom": {"Ge": [[5.552, 4.069, 0.915], [0.888, 5.281, 6.975], [10.031, 3.347, 5.33], [4.898, 3.164, 7.763], [11.659, 0.819, 4.581], [6.747, 6.853, 3.193], [4.495, 8.049, 1.05], [7.509, 3.23, 4.802], [6.0, 2.869, 11.699], [4.62, 8.137, 3.615], [4.493, 9.914, 12.28], [0.933, 10.401, 4.411], [6.833, 8.375, 8.508], [4.704, 11.433, 6.887], [10.526, 5.962, 4.783], [3.111, 3.89, 1.377], [10.4, 6.918, 1.444], [11.178, 11.903, 3.087], [11.252, 6.2, 12.192], [3.279, 9.468, 7.746], [7.343, 4.479, 2.65], [8.143, 12.716, 4.157], [10.497, 8.878, 10.315], [12.142, 7.29, 3.278]], "S": [[2.369, 3.433, 12.366], [0.232, 1.653, 1.82], [11.098, 0.613, 12.736], [4.543, 1.202, 10.854]], "Se": [[11.64, 6.331, 7.158], [6.257, 8.474, 11.044], [2.096, 7.586, 0.79], [6.385, 1.178, 4.1], [1.117, 0.023, 11.598], [9.567, 6.748, 10.432], [12.312, 3.37, 10.652], [3.547, 0.329, 1.104], [6.348, 11.618, 12.653], [6.088, 4.609, 6.112], [9.118, 12.467, 2.011], [4.744, 7.642, 7.445], [1.301, 8.686, 6.311], [12.549, 8.407, 11.555], [8.347, 7.292, 5.233], [3.286, 11.388, 4.44], [10.803, 9.819, 4.371], [9.482, 10.556, 11.609], [12.781, 11.083, 1.359], [3.336, 6.064, 4.082], [2.25, 9.515, 9.932], [10.962, 9.83, 8.151], [9.61, 3.707, 7.992], [13.083, 4.996, 2.538], [0.02, 2.862, 7.014], [11.234, 0.389, 9.088], [2.651, 2.044, 4.565], [9.593, 4.561, 1.89], [8.23, 1.984, 11.254], [6.959, 10.962, 8.705], [9.681, 0.016, 5.905], [3.218, 0.216, 7.643], [7.015, 10.601, 4.517], [1.493, 5.74, 9.437], [5.685, 6.187, 12.995], [0.168, 12.368, 5.952], [6.255, 4.432, 9.742], [6.629, 1.347, 7.864], [8.29, 8.328, 1.787]], "Si": [[12.599, 8.32, 7.745], [2.322, 0.015, 5.603], [12.963, 0.03, 0.501], [7.744, 2.735, 9.169], [7.27, 10.512, 10.955], [8.697, 9.172, 3.937], [3.024, 1.453, 12.268], [2.05, 5.839, 2.214], [11.592, 2.617, 8.607], [0.756, 7.832, 9.654], [2.327, 1.842, 2.325], [12.149, 1.166, 10.996]]}}, "run_times": ["a learned potential's quench at 0.5 K/ps in LAMMPS, 4 melts to a run, 4 runs (400 atoms): 7,308 to 13,589 s each on 4 vCPUs (AMD EPYC).", "a learned potential's quench of 6 small cells in LAMMPS (79 atoms): 522 s on 4 vCPUs (AMD EPYC).", "r²SCAN-D3 relaxation, 6 runs (79 to 81 atoms): 134 to 366 s each on 16 vCPUs (AMD EPYC, Intel Xeon).", "r²SCAN-D3 single point, 6 runs (79 to 81 atoms): 14 to 17 s each on 16 vCPUs (AMD EPYC, Intel Xeon).", "HSE06 single point, 6 runs (79 to 81 atoms): 28 to 45 s each on 16 vCPUs (AMD EPYC, Intel Xeon)."]}